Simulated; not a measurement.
{"title": "Diffusion of Rh through CsCl-type RuSi, as an interstitial", "series": ["Guests in CsCl-type RuSi, between the sites", "Rh in silicides, between the sites"], "method": "Plane-wave PAW DFT in our DFT code, in a neutral periodic cell of the ideal crystal, of fixed size, at 0 K, with no zero-point energy or spin–orbit coupling. The learned potential PET-OMat-S 1.0 proposed starting structures, and gives none of the values. r²SCAN relaxed them with quicker settings: a 2×2×2 k-mesh, a smearing of 0.2 eV, coarser grids, larger cores for a host's late metals, and plane waves that fade out around 390 eV. r²SCAN's energies are single points at those structures, on a 6×6×6 mesh (interpolated from a coarser one) with that cutoff at 450 eV and a search for lower electronic and magnetic states, and are extrapolated from a smearing of 0.1 eV to none. PBEsol, RPBE and optB86b-vdW gave single points on the coarse mesh, with spin only where r²SCAN has moments and with those structures stretched to each one's own lattice, and take r²SCAN's correction for the mesh.", "search": "The potential found 6 forms and tried 52 paths between them. r²SCAN then made 13 relaxations, screened the saddles that could matter by single points, and made 6 climbing-image elastic bands, from bent starts. No saddle's vibrations were calculated. The search lets the guest push out a host atom that stays near, but adds no other defect to the ideal crystal. This is diffusion through the perfect lattice, while in a real film grain boundaries are often much faster.", "definitions": "The migration barrier is the highest saddle of the lowest path found on which the guest can travel without end, over the defect's lowest form. The highest saddle over the guest's own element is the solution energy plus the barrier. The guest comes from face-centred cubic Rh. A relaxation volume is by how much the defect would swell a free crystal, and directions are on the conventional cell's three axes.", "known_errors": "Interstitials' barriers in compounds haven't been checked against measurements. In tests, a final mesh 1.6 times as dense moved 9 barriers by 0.01 eV on average (0.4% of their size, and 0.03 eV at most), and 21 vacancies' formation energies by 0.03 eV on average (1.4% of their size, and 0.13 eV at most). Cells of twice the size moved 14 barriers by 0.09 eV on average (3.0% of their size, and 0.39 eV at most), and 12 vacancies' formation energies by 0.07 eV on average (2.3% of their size, and 0.29 eV at most). VASP in our DFT code's place moved 7 barriers by 0.01 eV on average (0.3% of their size, and 0.02 eV at most), and 4 vacancies' formation energies by 0.01 eV on average (0.3% of their size, and 0.02 eV at most). The search can miss a lower path or form. Of 53 routes that a test searched again, twice as hard and with other potentials, 4 ended with a saddle or a resting form over 0.1 eV lower, and 2 with one that much higher, by up to 23% of the barrier. ", "host": {"name": "CsCl-type RuSi", "structure": "CsCl type", "space_group": "Pm-3m (221)", "r²SCAN lattice constants, Å": [2.914, 2.914, 2.914], "r²SCAN bulk modulus, GPa": 279, "supercell": "108 sites, at least 12.36 Å from their images", "formation energy, eV per atom": {"r²SCAN": -0.65, "PBEsol": -0.71, "RPBE": -0.6, "optB86b-vdW": -0.59}, "r²SCAN mean Bader charges, e": {"Ru": -0.78, "Si": 0.78}, "r²SCAN chemical potentials, in eV from the pure elements'": {"Si-rich": {"Ru": -1.3, "Si": 0.0}}}, "values": {"migration barrier, eV": {"r²SCAN": 0.57, "PBEsol": 0.58, "RPBE": 0.51, "optB86b-vdW": 0.51}, "solution energy, eV": {"r²SCAN": 7.0, "PBEsol": 6.93, "RPBE": 6.34, "optB86b-vdW": 6.51}, "highest saddle over the guest's own element, eV": {"r²SCAN": 7.57, "PBEsol": 7.51, "RPBE": 6.85, "optB86b-vdW": 7.02}, "directions": "That barrier is for travel in all three dimensions.", "agreement": "r²SCAN, PBEsol, RPBE and optB86b-vdW put the migration barrier from 0.51 to 0.58 eV, a spread of 12% of r²SCAN's value."}, "rates": {"about": "Each is log₁₀ of a rate in s⁻¹, as ν exp(−E/kT) with that functional's energy. ν is 5.8 THz, the frequency in a sine-shaped well of the limiting hop's r²SCAN height, length and mass. That leaves out the entropy and the number of equivalent hops, which can add two or more decades, and an error of 0.1 eV is 0.75 decades at 400 °C.", "one interstitial's passages over the highest saddle": {"100 °C": {"r²SCAN": 5.0, "PBEsol": 4.9, "RPBE": 5.9, "optB86b-vdW": 5.9}, "400 °C": {"r²SCAN": 8.5, "PBEsol": 8.4, "RPBE": 8.9, "optB86b-vdW": 8.9}, "800 °C": {"r²SCAN": 10.1, "PBEsol": 10.0, "RPBE": 10.4, "optB86b-vdW": 10.4}}}, "the lowest form, in r²SCAN": {"form": "The guest lies off the sites, 1.18 Å from the nearest. Empty or shared site: Ru (1.2 Å from the guest). An atom of Ru (2.2 Å from the guest) lies off the sites, 2.18 Å from an atom of Si.", "guest's nearest atoms' distances, Å": {"Si": [2.14, 2.14, 2.74, 2.74, 2.74, 2.74], "Ru": [2.22, 2.49, 2.49]}, "guest's Bader charge, e": -1.29, "guest's Bader volume, Å³": 15.2, "guest's moment, μB": 0.0, "relaxation volume, Å³": 27.7, "atoms around the guest (x y z from it, Å)": "Si 0.77 -0.77 -1.85; Si 0.77 -0.77 1.85; Ru -1.57 1.57 0.00; Ru -0.94 -2.31 0.00; Ru 2.31 0.94 0.00; Si -2.29 -0.61 -1.38; Si -2.29 -0.61 1.39; Si 0.61 2.29 -1.38; Si 0.61 2.29 1.39; Ru 2.06 -2.06 0.00; Ru -0.83 0.83 -2.91; Ru -0.83 0.83 2.91"}, "the highest saddle, in r²SCAN": {"on a hop in which": "the guest moves 0.96 Å", "guest's nearest atoms' distances, Å": {"Si": [2.1, 2.29, 2.47], "Ru": [2.29, 2.33, 2.67]}, "guest's Bader charge, e": -1.25, "guest's Bader volume, Å³": 15.1, "guest's moment, μB": 0.0, "relaxation volume, Å³": 28.2, "atoms around the guest (x y z from it, Å)": "Si -1.33 0.17 1.61; Si -0.67 0.14 -2.19; Ru 1.20 -1.83 -0.69; Ru 1.00 1.99 -0.69; Si 2.33 0.11 0.81; Ru -2.20 -1.41 -0.55; Ru -2.12 1.68 -0.55; Ru 0.80 -1.39 2.31; Ru 0.77 1.62 2.28; Si 2.25 0.12 -1.98; Si -0.60 -2.87 0.80; Si -0.62 3.15 0.84"}, "path": {"about": "Energies here are r²SCAN's with the quicker settings, over form A, which is the lowest with the final ones. These hops can be repeated without end, and each round advances the guest by 1.68 Å along [1 1 -1] on average.", "forms": {"A": {"energy, eV": 0.0, "form": "The guest lies off the sites, 1.18 Å from the nearest. Empty or shared site: Ru (1.2 Å from the guest). An atom of Ru (2.2 Å from the guest) lies off the sites, 2.18 Å from an atom of Si."}, "B": {"energy, eV": 0.62, "form": "The guest lies off the sites, 1.01 Å from the nearest. Empty or shared site: Si (1.0 Å from the guest). An atom of Si lies off the sites, 2.09 Å from the guest."}}, "hops": [{"from": "A", "to": "B", "in which": "the guest moves 0.96 Å", "top, eV": 0.66}, {"from": "B", "to": "A", "in which": "the guest moves 0.96 Å", "top, eV": 0.66}]}, "run_times": ["r²SCAN relaxation of the perfect supercell, in our DFT code (108 atoms): 90 s on 16 vCPUs (Intel Xeon).", "r²SCAN single points at the full cutoff, on the fine mesh with a search for lower electronic states, and on the coarse mesh, in our DFT code, 5 runs (108 to 109 atoms): 42 to 51 s each on one H100.", "single points in PBEsol, RPBE, optB86b-vdW, in our DFT code, 2 runs (108 to 109 atoms): 11 to 23 s each on one H100.", "relaxations of a reference crystal or molecule in each functional, in our DFT code, 8 runs (1 to 8 atoms): 6 to 13 s each on 8 vCPUs (AMD EPYC).", "a search for forms and paths with the learned potential PET-OMat-S 1.0, which only proposes structures (109 atoms): 488 s on 8 vCPUs (Intel Xeon).", "a stretch of the search for the lowest path, which is many r²SCAN relaxations and elastic bands, in our DFT code (109 atoms): 196 s on one H100."]}